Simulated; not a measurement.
{"series": "The cleavage of fcc Cu on (1 1 1), with guests on Cu sites, 1 in 2 cells", "what_changes": "the guest", "about": "These values are gathered from the members' own records, and the series may have further members that aren't given here. A pair of members is compared in the methods that have both. The methods disagree on it if two put it in opposite orders, each by more than any stated margin, and it's otherwise too close to tell if one is within that margin. Signs are counted likewise. A percentage is null where the mean size is within the margin. Agreement between methods doesn't show that they're right.", "quantities": [{"quantity": "the change in the relaxed work of separation, in eV for each guest", "methods_and_checks": ["The work of separation is the energy to part the crystal at a cut, per unit area, and so is the sum of the two new faces' energies. The rigid one moves the two sides apart with no atom relaxed, and the traction is its slope with the opening. The relaxed work's change for each guest is the guest's energy on the new face less that in the crystal, which is the segregation energy in Rice and Wang's theory of embrittlement. A negative one weakens the crystal. The number of guests is fixed, as in a fast fracture, and every cell is neutral. r²SCAN relaxed a member in VASP 6.6.1 (a patched build), and any other functional is a single point on its structures, strained to its own lattice but for HSE06 and r²SCAN+rVV10. On the cases calculated so far, the main method missed its check against published measurements, most of them taken from abstracts or at second hand: against solutes' measured enthalpies of segregation to elements' surfaces, the sign was right in 63 of 69. The size was off by 85% (0.33 eV) at the median of 30, and typically 1.7 times the measured one, and the order was right in 87% of the pairs whose measurements differ by over 30%."], "members": [{"member": "Al", "r2SCAN": -0.28, "PBEsol": -0.28, "RPBE": -0.14, "r2SCAN+rVV10": -0.32}, {"member": "S", "r2SCAN": -1.33, "PBEsol": -1.24, "RPBE": -1.11, "r2SCAN+rVV10": -1.36}, {"member": "Mn", "r2SCAN": -0.05, "PBEsol": 0.12, "RPBE": 0.1, "r2SCAN+rVV10": -0.06}, {"member": "Ru", "r2SCAN": 0.22, "PBEsol": 0.26, "RPBE": 0.29, "r2SCAN+rVV10": 0.25}, {"member": "Ag", "r2SCAN": -0.5, "PBEsol": -0.45, "RPBE": -0.41, "r2SCAN+rVV10": -0.48}, {"member": "In", "r2SCAN": -1.24, "PBEsol": -1.17, "RPBE": -0.98, "r2SCAN+rVV10": -1.24}, {"member": "Sn", "note": "The guests by themselves part the crystal by 1.2 Å, so the work is only what is left of it. A work under about 0.02 J/m², or a traction under about 0.5 GPa, is within its error of zero.", "r2SCAN": -1.28, "PBEsol": -1.29, "RPBE": -1.03, "r2SCAN+rVV10": -1.36}, {"member": "Bi", "note": "The guests by themselves part the crystal by 1.9 Å, so the work is only what is left of it. A work under about 0.02 J/m², or a traction under about 0.5 GPa, is within its error of zero.", "r2SCAN": -1.51, "PBEsol": -1.49, "RPBE": -1.2, "r2SCAN+rVV10": -1.6}], "agreement": {"margin": 0.03, "all methods": {"on_each_member's_sign": {"agree": 7, "disagree": 1}, "on_each_pair's_order": {"agree": 27, "disagree": 1}}, "PBEsol against r2SCAN": {"on_each_member's_sign": {"agree": 7, "disagree": 1}, "on_each_pair's_order": {"agree": 27, "disagree": 1}, "mean_difference": 0.0538, "mean_absolute_difference_as_percent_of_the_mean_size": 7.0, "mean_absolute_difference_in_changes_between_members_as_percent_of_their_mean_size": 8.4}, "RPBE against r2SCAN": {"on_each_member's_sign": {"agree": 7, "disagree": 1}, "on_each_pair's_order": {"agree": 28, "disagree": 0}, "mean_difference": 0.186, "mean_absolute_difference_as_percent_of_the_mean_size": 23.2, "mean_absolute_difference_in_changes_between_members_as_percent_of_their_mean_size": 13.2}, "r2SCAN+rVV10 against r2SCAN": {"on_each_member's_sign": {"agree": 8, "disagree": 0}, "on_each_pair's_order": {"agree": 27, "disagree": 0, "too_close_to_tell": 1}, "mean_difference": -0.025, "mean_absolute_difference_as_percent_of_the_mean_size": 4.7, "mean_absolute_difference_in_changes_between_members_as_percent_of_their_mean_size": 6.7}}}, {"quantity": "the change in the peak of the rigid traction, in per cent", "methods_and_checks": ["The work of separation is the energy to part the crystal at a cut, per unit area, and so is the sum of the two new faces' energies. The rigid one moves the two sides apart with no atom relaxed, and the traction is its slope with the opening. The relaxed work's change for each guest is the guest's energy on the new face less that in the crystal, which is the segregation energy in Rice and Wang's theory of embrittlement. A negative one weakens the crystal. The number of guests is fixed, as in a fast fracture, and every cell is neutral. r²SCAN relaxed a member in VASP 6.6.1 (a patched build), and any other functional is a single point on its structures, strained to its own lattice but for HSE06 and r²SCAN+rVV10. On the cases calculated so far, the main method missed its check against published measurements, most of them taken from abstracts or at second hand: against solutes' measured enthalpies of segregation to elements' surfaces, the sign was right in 63 of 69. The size was off by 85% (0.33 eV) at the median of 30, and typically 1.7 times the measured one, and the order was right in 87% of the pairs whose measurements differ by over 30%."], "members": [{"member": "Al", "r2SCAN": -7.0, "PBEsol": -9.9, "RPBE": -4.6, "r2SCAN+rVV10": -8.0}, {"member": "S", "r2SCAN": -58.9, "PBEsol": -49.0, "RPBE": -57.2, "r2SCAN+rVV10": -55.1}, {"member": "Mn", "r2SCAN": -0.3, "PBEsol": 5.2, "RPBE": 4.6, "r2SCAN+rVV10": -0.8}, {"member": "Ru", "r2SCAN": 13.2, "PBEsol": 15.3, "RPBE": 20.9, "r2SCAN+rVV10": 12.7}, {"member": "Ag", "r2SCAN": -20.1, "PBEsol": -15.4, "RPBE": -19.1, "r2SCAN+rVV10": -18.1}, {"member": "In", "r2SCAN": -43.0, "PBEsol": -38.0, "RPBE": -41.5, "r2SCAN+rVV10": -40.0}, {"member": "Sn", "note": "The guests by themselves part the crystal by 1.2 Å, so the work is only what is left of it. A work under about 0.02 J/m², or a traction under about 0.5 GPa, is within its error of zero.", "r2SCAN": -60.4, "PBEsol": -58.1, "RPBE": -60.9, "r2SCAN+rVV10": -57.4}, {"member": "Bi", "note": "The guests by themselves part the crystal by 1.9 Å, so the work is only what is left of it. A work under about 0.02 J/m², or a traction under about 0.5 GPa, is within its error of zero.", "r2SCAN": -72.6, "PBEsol": -67.7, "RPBE": -71.9, "r2SCAN+rVV10": -69.0}], "agreement": {"margin": 1.0, "all methods": {"on_each_member's_sign": {"agree": 7, "disagree": 0, "too_close_to_tell": 1}, "on_each_pair's_order": {"agree": 28, "disagree": 0}}, "PBEsol against r2SCAN": {"on_each_member's_sign": {"agree": 7, "disagree": 0, "too_close_to_tell": 1}, "on_each_pair's_order": {"agree": 28, "disagree": 0}, "mean_difference": 3.94, "mean_absolute_difference_as_percent_of_the_mean_size": 13.5, "mean_absolute_difference_in_changes_between_members_as_percent_of_their_mean_size": 10.6}, "RPBE against r2SCAN": {"on_each_member's_sign": {"agree": 7, "disagree": 0, "too_close_to_tell": 1}, "on_each_pair's_order": {"agree": 28, "disagree": 0}, "mean_difference": 2.42, "mean_absolute_difference_as_percent_of_the_mean_size": 7.4, "mean_absolute_difference_in_changes_between_members_as_percent_of_their_mean_size": 7.7}, "r2SCAN+rVV10 against r2SCAN": {"on_each_member's_sign": {"agree": 7, "disagree": 0, "too_close_to_tell": 1}, "on_each_pair's_order": {"agree": 28, "disagree": 0}, "mean_difference": 1.67, "mean_absolute_difference_as_percent_of_the_mean_size": 6.3, "mean_absolute_difference_in_changes_between_members_as_percent_of_their_mean_size": 6.1}}}]}